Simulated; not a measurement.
{"material": "P4/mmm CoPt(001) on Aem2 Bi₂TeO₅(100)", "family": "metals on semiconductors and insulators", "design": {"substrate": "Bi2TeO5", "film": "CoPt", "fit": 1}, "method": "One abrupt interface between two stoichiometric slabs in vacuum, at 0 K, with the film strained to the substrate. Indices are on the axes of each space group's standard setting. Each crystal was relaxed beforehand in r²SCAN+rVV10 in VASP. The learned potential PET-MAD ranked its faces and endings, and with D3 chose the arrangement, and but for magnetic metals and some other magnets set the film's thinning and inner displacements and each slab's far face, which DFT holds as they are. r²SCAN+rVV10 in our DFT code (PAW, 480 eV, dipole correction) relaxed up to 6 Å on each side of the interface, and the same atoms of each slab alone, for up to three pairs of endings. The values are those of the pair with the highest work of separation less the cost of its two cuts, which is the potential's less what the bare slabs gain in DFT. Band edges are those of the unstrained bulk crystals in HSE06, plus any spin–orbit shift from r²SCAN in VASP, lined up by the atoms' potentials in each slab's middle, and followed to the interface along any field there.", "check_against_measurements": {"summary": "The barriers were compared with published measurements on 249 pairs, whatever face was measured and with a pair's two barriers related by its measured gap, and were 0.45 eV off for electrons and 0.53 for holes (root mean square), with the largest misses on wide gaps. Their differences between two substrates under one metal beat predicting none, though for electrons only narrowly without the gaps of over 5 eV, but those between two metals on one substrate didn't: they were 0.44 eV off against 0.38, though 70% of those measured at 0.2 eV or more had the right sign. The works were compared with those of 62 pairs, mostly from liquid drops on ceramics or glass and then raised by 28% (the median by which the solid metals' calculated surface energies exceed their liquids' measured surface tensions), and were 0.76 J/m² too high on average, most of all on nitrides, SiC and diamond, and their differences were worse than predicting none (1.04 against 0.54 J/m²). The dipole is unchecked. Where two metals' barriers were calculated to differ by 0.65 eV or more, the measured difference was typically a third of that, so a ranking of metals is the calculation's, and may not hold in real contacts. The 25 electron barriers that were calculated at 0.6 eV or less, with 1.5 eV or more for holes, were 0.5 eV too low on average. About a fifth of the library was added after this comparison: most of its magnets, ordered alloys and semimetals, every crystal of over 24 atoms, and those with Pr, Nd or a noble gas. Eleven electron barriers with those metals, seven of them Cr's, were then 0.77 eV off, or 0.43 without Cr on BN, which was 2.2 eV too low. Three more were stopped unfinished.", "properties": {"electron barrier": {"bar": "missed, with an error in a change of substrate of 0.63 eV, against a bar of 0.40 and 1.31 for predicting no change", "least_change_taken_as_resolved": "0.65 eV"}, "hole barrier": {"bar": "missed, with an error in a change of substrate of 0.80 eV, against a bar of 0.40 and 1.71 for predicting no change", "least_change_taken_as_resolved": "0.8 eV"}}, "failed": {"a barrier's change between two metals on one substrate": "an error of 0.44 eV, against a bar of 0.40 and 0.38 for predicting no change", "work of separation": "an error in a change of 1.04 J/m², against a bar of 0.45 and 0.54 for predicting no change"}}, "known_limit": "Against measurements of liquid metals on crystals with a gap, this method's works of separation did worse than predicting no change. They are those of ideal, clean faces, and can be many times the measured ones, above all on diamond, SiC and nitrides. Our DFT code often warns that a k-mesh, which is shifted off Γ, lacks the crystal's symmetry. For 107 bulk crystals with that warning, the HSE06 gaps were within 0.1 eV of VASP's. Its effect on the slabs is untested.", "warnings": ["Only those faces of Bi₂TeO₅ that have small cells were tried, so it may have one of lower energy.", "Nothing tests how far the two crystals would react in time, or whether this interface could be grown. Other faces, endings or oxygen contents can give very different values."], "substrate": {"formula": "Bi2TeO5", "space_group": "Aem2", "lattice_lengths_A": [11.521, 16.439, 5.494], "face": "(100)", "cells_in_the_ending": 1, "outer_planes_before_relaxing": "O₂, BiTe₂ at 0.7 Å, O₂ at 1.6 Å, O₂ at 2.3 Å", "on_the_relaxed_bare_face": "each element's outermost atom lies at a depth of 0.0 Å for O, 0.6 Å for Bi and 0.7 Å for Te", "hse06_gap_eV": 3.09, "r2scan_rvv10_gap_without_spin_orbit_coupling_eV": 2.47, "spin_orbit_coupling_included": true, "bare_ionisation_energy_eV": 6.16, "bare_electron_affinity_eV": 3.07}, "film": {"formula": "CoPt", "space_group": "P4/mmm", "lattice_lengths_A": [2.672, 2.672, 3.711], "face": "(001)", "cells_in_the_ending": 1, "outer_planes_before_relaxing": "Co, Pt at 1.9 Å", "on_the_relaxed_bare_face": "each element's outermost atom lies at a depth of 0.0 Å for Co and 1.8 Å for Pt", "note": "The lattice lengths are the unstrained crystal's, and the bare levels the strained film's.", "bare_work_function_eV": 4.36}, "fit": "6 cells of CoPt(001) on 1 of Bi₂TeO₅(100), with [010] along [001], in 45.2 Å² and 112 atoms; the film is strained by +2.8% and +2.5% in the plane and −2.9% along its normal", "values": {"electron_barrier_eV": 0.62, "hole_barrier_eV": 2.46, "work_of_separation_J_per_m2": 1.26, "shortest_distance_across_A": 1.96, "interface_dipole_eV": 0.66}, "standard_errors": {}, "definitions": {"electron_barrier_eV": "The substrate's conduction edge less the Fermi level.", "hole_barrier_eV": "The Fermi level less the substrate's valence edge.", "work_of_separation_J_per_m2": "The energy to part the interface into two relaxed slabs, with the film still strained.", "shortest_distance_across_A": "The shortest distance between an atom of the substrate and one of the film.", "interface_dipole_eV": "How far joining raises the film's levels against the substrate's, from where a common vacuum level puts them."}, "search": ["the learned potential PET-MAD, with D3's dispersion, relaxed 32 placings of 2 pairs of endings, and has a work of separation of 2.13 J/m² for this one", "Bi₂TeO₅ ends, before relaxing and in one cell of its face, in O₂, BiTe₂ at 0.7 Å, O₂ at 1.6 Å, O₂ at 2.3 Å", "CoPt ends, before relaxing and in one cell of its face, in Co, Pt at 1.9 Å", "the potential has no spin, and was given Ni in place of Co", "in the search, ferromagnetic CoPt kept its bulk's structure throughout"], "other_endings": ["in the same DFT with CoPt ending in Pt, Co at 1.9 Å, which ranks 0.29 J/m² behind: electron barrier 1.26 eV, hole barrier 1.83 eV, dipole +0.94 eV and work of separation 0.88 J/m², with a bare work function of 5.28 eV for CoPt and Pt–O nearest across (its joined cell's furthest atom, of O, moved 0.45 Å)"], "bonding": "shortest distance across 1.96 Å (Co–O, the film's atom first); contacts within 1.17 times their covalent radii and 0.7 Å of both atoms' shortest: Co–O 8.9 per nm² at 1.96–2.03 Å, Co–Te 4.4 per nm² at 2.50–2.51 Å", "structure": {"cell_A": [[5.494, 0.0, 0.0], [2.747, 8.22, 0.0], [0.0, 0.0, 50.4]], "symbols": "O O Bi Te Te O O O O O Bi Bi Bi O O O O O O Bi Bi Bi O O O O O Te Te Bi O O O O Bi Te Te O O O O O Bi Bi Bi O O O O O O Bi Bi Bi O O O O O Te Te Bi O O Pt Co Pt Co Pt Co Pt Co Pt Co Pt Co Pt Co Pt Co Pt Co Pt Co Pt Co Pt Co Pt Co Pt Co Pt Co Pt Co Pt Co Pt Co Pt Co Pt Co Pt Co Pt Co Pt Co Pt Co", "substrate_atoms": 64, "positions_from_the_learned_potential_A": [[7.11, 5.81, 7.47], [1.6, 2.39, 7.47], [5.74, 4.11, 8.05], [2.98, 6.9, 8.16], [2.97, 1.32, 8.16], [4.08, 5.64, 9.01], [4.06, 2.6, 9.01], [7.61, 7.55, 9.69], [2.12, 0.67, 9.7], [6.39, 4.1, 9.99], [2.83, 4.11, 11.03], [5.72, 6.83, 11.15], [5.72, 1.39, 11.15], [7.27, 5.58, 12.2], [1.77, 2.64, 12.2], [4.1, 0.0, 12.41], [1.35, 0.0, 12.41], [4.52, 2.64, 12.62], [4.52, 5.58, 12.62], [2.98, 1.4, 13.68], [2.98, 6.82, 13.68], [5.57, 4.11, 13.8], [3.63, 4.11, 14.82], [4.87, 0.73, 15.15], [4.87, 7.49, 15.15], [1.32, 2.61, 15.83], [6.82, 5.61, 15.83], [5.77, 1.31, 16.67], [5.77, 6.91, 16.67], [2.9, 4.11, 16.75], [4.43, 2.39, 17.42], [4.43, 5.83, 17.42], [7.17, 5.83, 18.93], [1.68, 2.39, 18.93], [5.65, 4.11, 19.6], [3.03, 6.91, 19.68], [3.03, 1.31, 19.68], [4.07, 5.61, 20.52], [4.07, 2.61, 20.52], [7.62, 7.49, 21.2], [2.13, 0.73, 21.2], [6.38, 4.11, 21.53], [2.83, 4.11, 22.55], [5.73, 6.82, 22.67], [5.73, 1.4, 22.67], [7.27, 5.58, 23.73], [1.77, 2.64, 23.73], [4.1, 0.0, 23.94], [1.35, 0.0, 23.94], [4.53, 2.63, 24.18], [4.52, 5.58, 24.18], [2.92, 1.42, 25.18], [2.92, 6.81, 25.17], [5.45, 4.11, 25.43], [3.52, 4.09, 26.38], [4.56, 0.59, 26.98], [4.56, 7.62, 26.98], [1.37, 2.31, 27.17], [6.87, 5.9, 27.17], [0.4, 1.07, 28.26], [5.89, 7.14, 28.26], [2.52, 4.1, 28.26], [5.02, 2.69, 29.03], [5.02, 5.53, 29.03], [2.32, 1.37, 42.93], [3.7, 8.22, 41.13], [2.32, 1.37, 39.33], [3.7, 8.22, 37.53], [2.32, 1.37, 35.73], [3.7, 8.22, 33.93], [2.32, 1.37, 32.13], [3.7, 8.22, 30.33], [5.07, 1.37, 42.93], [6.44, 8.22, 41.13], [5.07, 1.37, 39.33], [6.44, 8.22, 37.53], [5.07, 1.37, 35.73], [6.44, 8.22, 33.93], [5.07, 1.37, 32.13], [6.44, 8.22, 30.33], [5.07, 4.11, 42.93], [3.7, 2.74, 41.13], [5.07, 4.11, 39.33], [3.7, 2.74, 37.53], [5.07, 4.11, 35.73], [3.7, 2.74, 33.93], [5.07, 4.11, 32.13], [3.7, 2.74, 30.33], [2.32, 4.11, 42.93], [0.95, 2.74, 41.13], [2.32, 4.11, 39.33], [0.95, 2.74, 37.53], [2.32, 4.11, 35.73], [0.95, 2.74, 33.93], [2.32, 4.11, 32.13], [0.95, 2.74, 30.33], [5.07, 6.84, 42.93], [3.7, 5.48, 41.13], [5.07, 6.84, 39.33], [3.7, 5.48, 37.53], [5.07, 6.84, 35.73], [3.7, 5.48, 33.93], [5.07, 6.84, 32.13], [3.7, 5.48, 30.33], [2.32, 6.84, 42.93], [6.44, 5.48, 41.13], [2.32, 6.84, 39.33], [6.44, 5.48, 37.53], [2.32, 6.84, 35.73], [6.44, 5.48, 33.93], [2.32, 6.84, 32.13], [6.44, 5.48, 30.33]], "relaxed_positions_A": [[7.11, 5.81, 7.47], [1.6, 2.39, 7.47], [5.74, 4.11, 8.05], [2.98, 6.9, 8.16], [2.97, 1.32, 8.16], [4.08, 5.64, 9.01], [4.06, 2.6, 9.01], [7.61, 7.55, 9.69], [2.12, 0.67, 9.7], [6.39, 4.1, 9.99], [2.83, 4.11, 11.03], [5.72, 6.83, 11.15], [5.72, 1.39, 11.15], [7.27, 5.58, 12.2], [1.77, 2.64, 12.2], [4.1, 0.0, 12.41], [1.35, 0.0, 12.41], [4.52, 2.64, 12.62], [4.52, 5.58, 12.62], [2.98, 1.4, 13.68], [2.98, 6.82, 13.68], [5.57, 4.11, 13.8], [3.63, 4.11, 14.82], [4.87, 0.73, 15.15], [4.87, 7.49, 15.15], [1.32, 2.61, 15.83], [6.82, 5.61, 15.83], [5.77, 1.31, 16.67], [5.77, 6.91, 16.67], [2.9, 4.11, 16.75], [4.43, 2.39, 17.42], [4.43, 5.83, 17.42], [7.17, 5.83, 18.93], [1.68, 2.39, 18.93], [5.65, 4.11, 19.6], [3.03, 6.91, 19.68], [3.03, 1.31, 19.68], [4.07, 5.61, 20.52], [4.07, 2.61, 20.52], [7.62, 7.49, 21.2], [2.13, 0.73, 21.2], [6.38, 4.11, 21.53], [2.83, 4.11, 22.55], [5.73, 6.82, 22.67], [5.73, 1.4, 22.67], [7.27, 5.58, 23.73], [1.77, 2.64, 23.73], [4.1, 0.0, 23.94], [1.35, 0.0, 23.94], [4.53, 2.64, 24.16], [4.53, 5.58, 24.16], [2.93, 1.43, 25.16], [2.93, 6.79, 25.16], [5.49, 4.11, 25.4], [3.57, 4.11, 26.33], [4.52, 0.55, 27.02], [4.53, 7.64, 26.99], [1.26, 2.26, 27.03], [6.78, 5.95, 27.05], [0.38, 1.09, 28.22], [5.88, 7.13, 28.21], [2.54, 4.12, 28.22], [5.01, 2.66, 29.0], [5.04, 5.54, 29.01], [2.31, 1.37, 42.96], [3.69, 8.21, 41.15], [2.31, 1.37, 39.35], [3.69, 8.21, 37.55], [2.31, 1.37, 35.75], [3.69, 8.21, 33.98], [2.34, 1.36, 32.13], [3.69, 8.24, 30.41], [5.06, 1.37, 42.96], [6.44, 8.21, 41.15], [5.06, 1.37, 39.35], [6.44, 8.21, 37.55], [5.06, 1.37, 35.75], [6.44, 8.23, 33.95], [5.08, 1.37, 32.18], [6.45, 8.18, 30.4], [5.06, 4.11, 42.96], [3.69, 2.74, 41.15], [5.06, 4.11, 39.35], [3.69, 2.74, 37.55], [5.06, 4.11, 35.75], [3.68, 2.73, 33.98], [5.06, 4.1, 32.21], [3.63, 2.71, 30.39], [2.31, 4.11, 42.96], [0.94, 2.74, 41.15], [2.31, 4.11, 39.35], [0.94, 2.74, 37.55], [2.31, 4.11, 35.75], [0.97, 2.72, 33.95], [2.33, 4.1, 32.15], [0.97, 2.82, 30.41], [5.06, 6.84, 42.96], [3.69, 5.48, 41.15], [5.06, 6.84, 39.35], [3.69, 5.48, 37.55], [5.06, 6.84, 35.75], [3.67, 5.48, 33.96], [5.05, 6.84, 32.19], [3.63, 5.5, 30.37], [2.31, 6.84, 42.96], [6.44, 5.48, 41.15], [2.31, 6.84, 39.35], [6.44, 5.48, 37.55], [2.31, 6.84, 35.75], [6.45, 5.48, 33.98], [2.31, 6.85, 32.14], [6.45, 5.43, 30.45]], "largest_force_eV_per_A": 0.052}, "run_times": ["structure search with the learned potential PET-MAD and D3 (112 atoms): 281 s on 16 vCPUs (AMD EPYC).", "r²SCAN+rVV10 potentials and edges of a bulk crystal in our DFT code (32 atoms): 11 s on 16 vCPUs (AMD EPYC).", "HSE06 band edges of a bulk crystal in our DFT code (32 atoms): 25 s on 60 vCPUs (AMD EPYC).", "r²SCAN+rVV10 relaxation of a slab in our DFT code, 6 runs (48 to 112 atoms): 45 to 4,437 s each on 16 vCPUs (AMD EPYC).", "r²SCAN+rVV10 single point of a slab in our DFT code, 2 runs (112 atoms): 1,311 to 1,967 s each on 60 vCPUs (AMD EPYC, Intel Xeon).", "r²SCAN+rVV10 single point of a slab in our DFT code, 3 runs (48 to 64 atoms): 60 to 848 s each on 16 vCPUs (AMD EPYC)."]}